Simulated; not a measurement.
{"material": "4H SiC(11-20) on Cmcm InPO₄(011)", "family": "junctions of semiconductors and insulators", "design": {"substrate": "InPO4", "film": "SiC 4H", "fit": 1}, "method": "One abrupt interface between two stoichiometric slabs in vacuum, at 0 K, with the film strained to the substrate. Each crystal was relaxed beforehand in r²SCAN+rVV10 in VASP. The learned potential PET-MAD ranked its faces and endings, and with D3 chose the arrangement, and but for a ferromagnet set the film's thinning and inner displacements and each slab's far face, which DFT holds as they are. r²SCAN+rVV10 in our DFT code (PAW, 480 eV, dipole correction) relaxed up to 6 Å on each side of the interface, and the same atoms of each slab alone, for up to three pairs of endings. The values are those of the pair with the highest work of separation less what its two cuts cost in the potential. Band edges are those of the unstrained bulk crystals in HSE06, plus any spin–orbit shift from r²SCAN in VASP, lined up by the atoms' potentials in each slab's middle, and followed to the interface along any field there.", "check_against_measurements": {"summary": "The valence offsets were compared with published measurements on 103 pairs, whatever face was measured, and the conduction offsets on 40, many of them derived from measured gaps. They were 0.91 and 0.93 eV off (root mean square). Half of the valence offsets were within 0.38 eV, but 19 missed by over 1 eV, and the worst by 3.9 eV. Sorted afterwards, those with a face that is said to be made neutral by a partly filled plane, or with a warning of a field, did no better than predicting no change, and those with a gap of over 6 eV were about 1.2 eV off. The work and the dipole are unchecked. About a fifth of the library was added after this comparison: most of its magnets, ordered alloys and semimetals, every crystal of over 24 atoms, and those with Pr, Nd or a noble gas.", "properties": {"valence offset": {"bar": "missed, with a mean error in a change of 0.92 eV, against a bar of 0.35 and 1.76 for predicting no change", "least_change_taken_as_resolved": "0.95 eV"}, "conduction offset": {"bar": "missed, with a mean error in a change of 0.70 eV, against a bar of 0.35 and 1.42 for predicting no change", "least_change_taken_as_resolved": "0.95 eV"}}}, "warnings": ["Nothing tests whether the two crystals would react, or whether this interface could be grown. Other faces, endings or oxygen contents can give very different values."], "caution": "Some of these results are doubtful; see the notes after them.", "substrate": {"formula": "InPO4", "space_group": "Cmcm", "lattice_lengths_A": [5.329, 7.944, 6.783], "face": "(011)", "cells_in_the_ending": 1, "outer_planes_before_relaxing": "O₄, P at 0.6 Å, In₂ at 1.1 Å, P at 1.7 Å", "hse06_gap_eV": 4.53, "spin_orbit_coupling_included": true, "bare_ionisation_energy_eV": 9.25, "bare_electron_affinity_eV": 4.72}, "film": {"formula": "SiC", "space_group": "P6_3mc (4H)", "lattice_lengths_A": [3.074, 3.074, 10.063], "face": "(11-20)", "cells_in_the_ending": 1, "outer_planes_before_relaxing": "Si₄C₄, Si₄C₄ at 1.5 Å", "hse06_gap_eV": 3.14, "spin_orbit_coupling_included": false, "bare_ionisation_energy_eV": 6.74, "bare_electron_affinity_eV": 3.6}, "fit": "1 cell of SiC(11-20) on 1 of InPO₄(011), with [1-100] along [100], in 55.7 Å² and 180 atoms; the film is strained by +3.8% and +0.1% in the plane and −0.3% along its normal", "values": {"valence_offset_eV": 1.9, "conduction_offset_eV": 0.52, "work_of_separation_J_per_m2": 1.74, "shortest_distance_across_A": 1.68, "interface_dipole_eV": -0.6, "alignment": "staggered (type II), with the lower conduction edge in InPO₄ and the higher valence edge in SiC"}, "standard_errors": {}, "definitions": {"valence_offset_eV": "The film's valence edge less the substrate's.", "conduction_offset_eV": "The film's conduction edge less the substrate's.", "work_of_separation_J_per_m2": "The energy to part the interface into two relaxed slabs, with the film still strained.", "shortest_distance_across_A": "The shortest distance between an atom of the substrate and one of the film.", "interface_dipole_eV": "How far joining raises the film's levels against the substrate's, from where a common vacuum level puts them."}, "search": ["the learned potential PET-MAD, with D3's dispersion, relaxed 32 placings, and has a work of separation of 1.82 J/m² for this one", "InPO₄ ends, before relaxing and in one cell of its face, in O₄, P at 0.6 Å, In₂ at 1.1 Å, P at 1.7 Å", "SiC ends, before relaxing and in one cell of its face, in Si₄C₄, Si₄C₄ at 1.5 Å"], "other_endings": [], "bonding": "shortest distance across 1.68 Å (Si–O, the film's atom first); contacts within 1.17 times their covalent radii and 0.7 Å of both atoms' shortest: Si–O 5.4 per nm² at 1.68–1.79 Å, C–In 3.6 per nm² at 2.25 Å", "structure": {"cell_A": [[5.329, 0.0, 0.0], [0.0, 10.446, 0.0], [0.0, 0.0, 50.4]], "symbols": "O O O O P In In P O O O O O O O O P In In P O O O O O O O O P In In P O O O O O O O O P In In P O O O O O O O O P In In P O O O O O O O O P In In P O O O O O O O O P In In P O O O O Si Si Si Si C C C C Si Si Si Si C C C C Si Si Si Si C C C C Si Si Si Si C C C C Si Si Si Si C C C C Si Si Si Si C C C C Si Si Si Si C C C C Si Si Si Si C C C C Si Si Si Si C C C C Si Si Si Si C C C C Si Si Si Si C C C C Si Si Si Si C C C C", "substrate_atoms": 84, "positions_from_the_learned_potential_A": [[1.26, 1.24, 7.46], [4.07, 1.23, 7.46], [0.01, 9.51, 7.52], [5.33, 4.18, 7.3], [0.0, 0.57, 8.01], [2.67, 2.31, 8.52], [0.0, 7.88, 8.68], [0.0, 4.44, 8.74], [5.33, 0.65, 9.54], [5.32, 5.96, 9.17], [4.04, 3.84, 9.47], [1.3, 3.84, 9.47], [3.93, 8.65, 10.08], [1.4, 8.66, 10.08], [2.66, 6.53, 10.13], [2.66, 1.14, 10.24], [2.67, 7.94, 10.66], [0.0, 9.95, 11.22], [2.67, 4.65, 11.04], [2.66, 1.43, 11.72], [2.66, 8.18, 12.15], [2.66, 2.89, 12.12], [1.4, 0.75, 12.34], [3.93, 0.75, 12.34], [1.28, 5.57, 12.58], [4.05, 5.57, 12.58], [5.33, 3.45, 12.73], [0.0, 8.59, 12.8], [0.0, 4.89, 13.2], [2.66, 6.86, 13.74], [0.0, 1.64, 13.74], [0.0, 8.83, 14.29], [0.0, 5.13, 14.69], [0.0, 10.27, 14.76], [4.06, 8.14, 14.88], [1.27, 8.14, 14.88], [3.94, 2.56, 15.19], [1.39, 2.56, 15.19], [2.66, 0.43, 15.3], [2.66, 5.57, 15.38], [2.66, 1.87, 15.78], [0.0, 3.84, 16.32], [2.66, 9.06, 16.32], [2.66, 5.81, 16.87], [2.66, 2.11, 17.27], [2.66, 7.25, 17.34], [1.39, 5.12, 17.46], [3.94, 5.12, 17.46], [1.27, 9.98, 17.76], [4.06, 9.98, 17.76], [0.0, 7.86, 17.88], [0.0, 2.55, 17.96], [0.0, 9.29, 18.35], [2.66, 0.82, 18.9], [0.0, 6.04, 18.9], [0.0, 2.79, 19.45], [5.32, 9.56, 19.85], [5.31, 4.23, 19.94], [4.06, 2.09, 20.05], [1.28, 2.11, 20.05], [3.96, 6.96, 20.41], [1.4, 6.97, 20.36], [2.67, 4.82, 20.25], [2.63, 10.01, 20.61], [2.67, 6.21, 20.87], [0.07, 8.29, 21.47], [2.68, 3.09, 21.44], [2.7, 10.28, 22.1], [2.65, 6.2, 22.37], [2.68, 1.27, 22.57], [1.45, 9.55, 22.75], [4.08, 9.67, 22.6], [1.15, 3.98, 22.78], [3.98, 3.81, 22.97], [0.06, 1.73, 22.93], [5.32, 6.89, 23.14], [5.29, 3.17, 23.36], [1.64, 5.64, 24.07], [0.04, 0.05, 24.15], [4.45, 7.28, 24.38], [0.26, 3.32, 24.89], [3.13, 7.87, 24.14], [4.28, 5.93, 25.14], [0.19, 8.27, 25.12], [0.68, 0.09, 42.88], [0.35, 5.32, 42.87], [4.28, 7.95, 42.86], [2.08, 2.73, 42.86], [0.49, 8.79, 43.1], [0.54, 3.58, 43.1], [4.14, 6.19, 43.02], [2.22, 0.97, 43.02], [3.19, 0.24, 41.63], [3.17, 5.46, 41.63], [1.41, 8.07, 41.65], [4.95, 2.85, 41.65], [3.16, 8.76, 41.62], [3.2, 3.53, 41.62], [1.43, 6.14, 41.61], [4.93, 0.92, 41.62], [0.52, 0.23, 40.05], [0.51, 5.45, 40.04], [4.07, 8.06, 40.04], [2.29, 2.84, 40.04], [0.52, 8.73, 40.07], [0.51, 3.51, 40.07], [4.06, 6.11, 40.06], [2.3, 0.89, 40.06], [3.18, 0.23, 38.53], [3.18, 5.45, 38.53], [1.4, 8.06, 38.53], [4.95, 2.84, 38.54], [3.18, 8.73, 38.53], [3.18, 3.51, 38.53], [1.41, 6.11, 38.53], [4.95, 0.89, 38.53], [0.52, 0.23, 37.0], [0.52, 5.45, 37.0], [4.07, 8.06, 37.0], [2.29, 2.84, 37.0], [0.51, 8.73, 37.0], [0.51, 3.51, 37.0], [4.07, 6.11, 37.0], [2.29, 0.89, 37.0], [3.18, 0.23, 35.47], [3.18, 5.45, 35.47], [1.4, 8.06, 35.47], [4.95, 2.84, 35.47], [3.18, 8.73, 35.47], [3.18, 3.51, 35.47], [1.41, 6.11, 35.47], [4.95, 0.89, 35.47], [0.52, 0.23, 33.94], [0.52, 5.45, 33.94], [4.07, 8.06, 33.94], [2.29, 2.84, 33.94], [0.51, 8.73, 33.94], [0.51, 3.51, 33.94], [4.07, 6.11, 33.94], [2.29, 0.89, 33.94], [3.18, 0.23, 32.41], [3.18, 5.45, 32.41], [1.4, 8.06, 32.41], [4.95, 2.84, 32.41], [3.18, 8.73, 32.41], [3.18, 3.51, 32.41], [1.41, 6.11, 32.41], [4.95, 0.89, 32.41], [0.51, 0.22, 30.87], [0.53, 5.45, 30.86], [4.07, 8.05, 30.9], [2.29, 2.84, 30.87], [0.51, 8.73, 30.88], [0.51, 3.5, 30.87], [4.09, 6.11, 30.89], [2.28, 0.89, 30.88], [3.17, 0.22, 29.38], [3.22, 5.44, 29.37], [1.4, 8.05, 29.36], [4.95, 2.85, 29.32], [3.16, 8.73, 29.39], [3.18, 3.5, 29.36], [1.44, 6.1, 29.32], [4.94, 0.88, 29.31], [0.52, 0.19, 27.77], [0.57, 5.42, 27.76], [4.03, 8.06, 27.85], [2.3, 2.89, 27.76], [0.47, 8.71, 27.83], [0.52, 3.49, 27.77], [4.15, 6.13, 27.88], [2.25, 0.94, 27.82], [3.29, 0.09, 26.6], [3.28, 5.36, 26.44], [1.4, 7.98, 26.38], [4.83, 2.81, 26.3], [2.99, 8.82, 26.51], [3.23, 3.57, 26.37], [1.59, 6.12, 26.27], [4.9, 0.86, 26.21]], "relaxed_positions_A": [[1.26, 1.24, 7.46], [4.07, 1.23, 7.46], [0.01, 9.51, 7.52], [5.33, 4.18, 7.3], [0.0, 0.57, 8.01], [2.67, 2.31, 8.52], [0.0, 7.88, 8.68], [0.0, 4.44, 8.74], [5.33, 0.65, 9.54], [5.32, 5.96, 9.17], [4.04, 3.84, 9.47], [1.3, 3.84, 9.47], [3.93, 8.65, 10.08], [1.4, 8.66, 10.08], [2.66, 6.53, 10.13], [2.66, 1.14, 10.24], [2.67, 7.94, 10.66], [0.0, 9.95, 11.22], [2.67, 4.65, 11.04], [2.66, 1.43, 11.72], [2.66, 8.18, 12.15], [2.66, 2.89, 12.12], [1.4, 0.75, 12.34], [3.93, 0.75, 12.34], [1.28, 5.57, 12.58], [4.05, 5.57, 12.58], [5.33, 3.45, 12.73], [0.0, 8.59, 12.8], [0.0, 4.89, 13.2], [2.66, 6.86, 13.74], [0.0, 1.64, 13.74], [0.0, 8.83, 14.29], [0.0, 5.13, 14.69], [0.0, 10.27, 14.76], [4.06, 8.14, 14.88], [1.27, 8.14, 14.88], [3.94, 2.56, 15.19], [1.39, 2.56, 15.19], [2.66, 0.43, 15.3], [2.66, 5.57, 15.38], [2.66, 1.87, 15.78], [0.0, 3.84, 16.32], [2.66, 9.06, 16.32], [2.66, 5.81, 16.87], [2.66, 2.11, 17.27], [2.66, 7.25, 17.34], [1.39, 5.12, 17.46], [3.94, 5.12, 17.46], [1.27, 9.98, 17.76], [4.06, 9.98, 17.76], [0.0, 7.86, 17.88], [0.0, 2.55, 17.96], [0.0, 9.29, 18.35], [2.66, 0.82, 18.9], [0.0, 6.04, 18.9], [0.0, 2.79, 19.45], [5.33, 9.55, 19.85], [5.32, 4.23, 19.92], [4.06, 2.09, 20.04], [1.28, 2.11, 20.04], [3.96, 6.96, 20.37], [1.4, 6.98, 20.32], [2.67, 4.82, 20.22], [2.65, 10.0, 20.59], [2.68, 6.2, 20.84], [0.08, 8.29, 21.48], [2.68, 3.1, 21.46], [2.72, 10.28, 22.08], [2.65, 6.19, 22.33], [2.69, 1.27, 22.54], [1.46, 9.55, 22.72], [4.08, 9.66, 22.59], [1.17, 3.98, 22.78], [4.0, 3.82, 22.94], [0.07, 1.72, 22.93], [5.31, 6.88, 23.13], [5.3, 3.17, 23.35], [1.66, 5.68, 24.07], [0.06, 0.07, 24.19], [4.44, 7.28, 24.37], [0.25, 3.32, 24.88], [3.11, 7.83, 24.1], [4.27, 5.92, 25.13], [0.19, 8.27, 25.09], [0.67, 0.09, 42.88], [0.34, 5.32, 42.88], [4.27, 7.95, 42.86], [2.07, 2.73, 42.86], [0.47, 8.79, 43.1], [0.53, 3.57, 43.1], [4.13, 6.19, 43.02], [2.21, 0.97, 43.02], [3.17, 0.24, 41.63], [3.16, 5.46, 41.63], [1.39, 8.07, 41.65], [4.93, 2.85, 41.66], [3.14, 8.75, 41.62], [3.18, 3.53, 41.62], [1.42, 6.14, 41.61], [4.92, 0.92, 41.62], [0.51, 0.23, 40.05], [0.5, 5.45, 40.05], [4.06, 8.06, 40.04], [2.27, 2.84, 40.04], [0.51, 8.73, 40.07], [0.5, 3.5, 40.07], [4.05, 6.11, 40.06], [2.28, 0.89, 40.06], [3.16, 0.22, 38.53], [3.17, 5.45, 38.53], [1.39, 8.06, 38.54], [4.94, 2.84, 38.54], [3.16, 8.73, 38.53], [3.17, 3.51, 38.53], [1.39, 6.11, 38.53], [4.94, 0.89, 38.54], [0.5, 0.22, 37.0], [0.5, 5.45, 37.0], [4.05, 8.06, 37.0], [2.27, 2.84, 37.0], [0.5, 8.73, 37.0], [0.5, 3.5, 37.0], [4.06, 6.11, 37.0], [2.27, 0.88, 37.0], [3.16, 0.22, 35.47], [3.16, 5.45, 35.47], [1.39, 8.06, 35.47], [4.94, 2.84, 35.47], [3.16, 8.73, 35.47], [3.16, 3.5, 35.47], [1.39, 6.11, 35.47], [4.94, 0.88, 35.47], [0.5, 0.22, 33.94], [0.5, 5.45, 33.94], [4.05, 8.06, 33.94], [2.27, 2.84, 33.94], [0.5, 8.73, 33.94], [0.5, 3.5, 33.94], [4.06, 6.11, 33.94], [2.27, 0.88, 33.94], [3.16, 0.22, 32.41], [3.16, 5.45, 32.41], [1.39, 8.06, 32.41], [4.94, 2.84, 32.41], [3.16, 8.73, 32.41], [3.16, 3.5, 32.41], [1.39, 6.11, 32.41], [4.94, 0.88, 32.41], [0.49, 0.22, 30.87], [0.51, 5.44, 30.86], [4.05, 8.05, 30.89], [2.28, 2.84, 30.87], [0.49, 8.72, 30.88], [0.5, 3.5, 30.87], [4.07, 6.11, 30.89], [2.27, 0.89, 30.87], [3.16, 0.21, 29.36], [3.2, 5.44, 29.36], [1.38, 8.05, 29.36], [4.94, 2.85, 29.32], [3.15, 8.72, 29.38], [3.16, 3.5, 29.35], [1.42, 6.1, 29.32], [4.93, 0.88, 29.31], [0.5, 0.21, 27.78], [0.55, 5.42, 27.76], [4.03, 8.06, 27.82], [2.28, 2.89, 27.75], [0.46, 8.72, 27.83], [0.5, 3.49, 27.76], [4.14, 6.14, 27.87], [2.24, 0.95, 27.8], [3.25, 0.1, 26.54], [3.27, 5.36, 26.44], [1.39, 7.99, 26.38], [4.82, 2.82, 26.3], [3.01, 8.83, 26.47], [3.19, 3.56, 26.33], [1.58, 6.13, 26.27], [4.9, 0.89, 26.23]], "largest_force_eV_per_A": 0.059}, "notes_on_the_results": {"warnings": ["The interface has rearranged, moving an atom of O in InPO₄ by 2.6 Å. The work includes that, and another search could end elsewhere."]}, "run_times": ["structure search with the learned potential PET-MAD and D3 (180 atoms): 661 s on 16 vCPUs (AMD EPYC).", "r²SCAN+rVV10 potentials and edges of a bulk crystal in our DFT code, 2 runs (8 to 12 atoms): 8 to 9 s each on 16 vCPUs (AMD EPYC).", "HSE06 band edges of a bulk crystal in our DFT code, 2 runs (8 to 12 atoms): 6 to 18 s each on 16 vCPUs (AMD EPYC).", "r²SCAN+rVV10 relaxation of a slab in our DFT code, 3 runs (84 to 180 atoms): 102 to 441 s each on 16 vCPUs (AMD EPYC, Intel Xeon).", "r²SCAN+rVV10 single point of a slab in our DFT code, 3 runs (84 to 180 atoms): 19 to 74 s each on 16 vCPUs (AMD EPYC)."]}